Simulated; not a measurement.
{"material": "P6₃/mmc C(0001) on Pa-3 SrN₂O₆(111)", "family": "metals on semiconductors and insulators", "design": {"substrate": "SrN2O6", "film": "C P6_3/mmc", "fit": 1}, "method": "One abrupt interface between two stoichiometric slabs in vacuum, at 0 K, with the film strained to the substrate. Indices are on the axes of each space group's standard setting. Each crystal was relaxed beforehand in r²SCAN+rVV10 in VASP. The learned potential PET-MAD ranked its faces and endings, and with D3 chose the arrangement, and but for magnetic metals and some other magnets set the film's thinning and inner displacements and each slab's far face, which DFT holds as they are. r²SCAN+rVV10 in our DFT code (PAW, 480 eV, dipole correction) relaxed up to 6 Å on each side of the interface, and the same atoms of each slab alone, for up to three pairs of endings. The values are those of the pair with the highest work of separation less the cost of its two cuts, which is the potential's less what the bare slabs gain in DFT. Band edges are those of the unstrained bulk crystals in HSE06, plus any spin–orbit shift from r²SCAN in VASP, lined up by the atoms' potentials in each slab's middle, and followed to the interface along any field there.", "check_against_measurements": {"summary": "The barriers were compared with published measurements on 249 pairs, whatever face was measured and with a pair's two barriers related by its measured gap, and were 0.45 eV off for electrons and 0.53 for holes (root mean square), with the largest misses on wide gaps. Their differences between two substrates under one metal beat predicting none, though for electrons only narrowly without the gaps of over 5 eV, but those between two metals on one substrate didn't: they were 0.44 eV off against 0.38, though 70% of those measured at 0.2 eV or more had the right sign. The works were compared with those of 62 pairs, mostly from liquid drops on ceramics or glass and then raised by 28% (the median by which the solid metals' calculated surface energies exceed their liquids' measured surface tensions), and were 0.76 J/m² too high on average, most of all on nitrides, SiC and diamond, and their differences were worse than predicting none (1.04 against 0.54 J/m²). The dipole is unchecked. Where two metals' barriers were calculated to differ by 0.65 eV or more, the measured difference was typically a third of that, so a ranking of metals is the calculation's, and may not hold in real contacts. The 25 electron barriers that were calculated at 0.6 eV or less, with 1.5 eV or more for holes, were 0.5 eV too low on average. About a fifth of the library was added after this comparison: most of its magnets, ordered alloys and semimetals, every crystal of over 24 atoms, and those with Pr, Nd or a noble gas. Eleven electron barriers with those metals, seven of them Cr's, were then 0.77 eV off, or 0.43 without Cr on BN, which was 2.2 eV too low. Three more were stopped unfinished.", "properties": {"electron barrier": {"bar": "missed, with an error in a change of substrate of 0.63 eV, against a bar of 0.40 and 1.31 for predicting no change", "least_change_taken_as_resolved": "0.65 eV"}, "hole barrier": {"bar": "missed, with an error in a change of substrate of 0.80 eV, against a bar of 0.40 and 1.71 for predicting no change", "least_change_taken_as_resolved": "0.8 eV"}}, "failed": {"a barrier's change between two metals on one substrate": "an error of 0.44 eV, against a bar of 0.40 and 0.38 for predicting no change", "work of separation": "an error in a change of 1.04 J/m², against a bar of 0.45 and 0.54 for predicting no change"}}, "known_limit": "Against measurements of liquid metals on crystals with a gap, this method's works of separation did worse than predicting no change. They are those of ideal, clean faces, and can be many times the measured ones, above all on diamond, SiC and nitrides.", "warnings": ["Only those faces of SrN₂O₆ that have small cells were tried, so it may have one of lower energy.", "Nothing tests how far the two crystals would react in time, or whether this interface could be grown. Other faces, endings or oxygen contents can give very different values."], "caution": "Some of these results are doubtful; see the notes after them.", "substrate": {"formula": "SrN2O6", "space_group": "Pa-3", "lattice_lengths_A": [7.684, 7.684, 7.684], "face": "(111)", "cells_in_the_ending": 1, "outer_planes_before_relaxing": "O₆, N₃ at 0.6 Å, NO₆ at 1.9 Å, Sr₄NO₃ at 2.2 Å", "on_the_relaxed_bare_face": "each element's outermost atom lies at a depth of 0.0 Å for O, 0.6 Å for N and 2.0 Å for Sr", "hse06_gap_eV": 5.78, "r2scan_rvv10_gap_without_spin_orbit_coupling_eV": 4.31, "spin_orbit_coupling_included": true, "bare_ionisation_energy_eV": 9.88, "bare_electron_affinity_eV": 4.1}, "film": {"formula": "C", "space_group": "P6_3/mmc", "lattice_lengths_A": [2.456, 2.456, 6.64], "face": "(0001)", "cells_in_the_ending": 1, "outer_planes_before_relaxing": "C₂, C₂ at 3.3 Å", "note": "The lattice lengths are the unstrained crystal's, and the bare levels the strained film's.", "bare_work_function_eV": 4.43}, "fit": "19 cells of C(0001) on 1 of SrN₂O₆(111), with [8-1-70] along [10-1], in 102.3 Å² and 332 atoms; the film is strained by +1.5% and +1.5% in the plane and +0.4% along its normal", "values": {"electron_barrier_eV": 0.7, "hole_barrier_eV": 5.09, "work_of_separation_J_per_m2": 0.17, "shortest_distance_across_A": 3.07, "interface_dipole_eV": -0.36}, "standard_errors": {"electron_barrier_eV": 0.14, "hole_barrier_eV": 0.14, "interface_dipole_eV": 0.14}, "definitions": {"electron_barrier_eV": "The substrate's conduction edge less the Fermi level.", "hole_barrier_eV": "The Fermi level less the substrate's valence edge.", "work_of_separation_J_per_m2": "The energy to part the interface into two relaxed slabs, with the film still strained.", "shortest_distance_across_A": "The shortest distance between an atom of the substrate and one of the film.", "interface_dipole_eV": "How far joining raises the film's levels against the substrate's, from where a common vacuum level puts them.", "standard_errors": "Rough allowances for tied endings, a field in a slab, charge in r²SCAN's bands or a semimetal's gap on the k-mesh. They aren't statistical, and leave out the method's own error."}, "search": ["the learned potential PET-MAD, with D3's dispersion, relaxed 32 placings, and has a work of separation of 0.22 J/m² for this one", "SrN₂O₆ ends, before relaxing and in one cell of its face, in O₆, N₃ at 0.6 Å, NO₆ at 1.9 Å, Sr₄NO₃ at 2.2 Å", "C ends, before relaxing and in one cell of its face, in C₂, C₂ at 3.3 Å"], "other_endings": [], "bonding": "shortest distance across 3.07 Å (C–O, the film's atom first); contacts within 1.17 times their covalent radii and 0.7 Å of both atoms' shortest: none", "structure": {"cell_A": [[10.867, 0.0, 0.0], [-5.433, 9.411, 0.0], [0.0, 0.0, 50.4]], "symbols": "O O O O O O N N N O O O N O O O Sr Sr Sr Sr O O O N O O O N N N O O O O O O O O O O O O N N N O O O N O O O Sr Sr Sr Sr O O O N O O O N N N O O O O O O O O O O O O N N N O O O N O O O Sr Sr Sr Sr O O O N O O O N N N O O O O O O O O O O O O N N N O O O N O O O Sr Sr Sr Sr O O O N O O O N N N O O O O O O O O O O O O N N N O O O N O O O Sr Sr Sr Sr O O O N O O O N N N O O O O O O C C C C C C C C C C C C C C C C C C C C C C C C C C C C C C C C C C C C C C C C C C C C C C C C C C C C C C C C C C C C C C C C C C C C C C C C C C C C C C C C C C C C C C C C C C C C C C C C C C C C C C C C C C C C C C C C C C C C C C C C C C C C C C C C C C C C C C C C C C C C C C C C C C C C C C C C", "substrate_atoms": 180, "positions_from_the_learned_potential_A": [[3.96, 6.55, 7.5], [3.21, 0.15, 7.49], [9.08, 2.73, 7.49], [-1.39, 7.55, 7.46], [-0.44, 4.44, 7.45], [1.8, 6.83, 7.45], [-1.68, 8.59, 8.05], [-1.19, 3.68, 8.05], [2.84, 6.57, 8.06], [-1.38, 3.85, 9.3], [2.78, 6.3, 9.3], [-1.42, 8.68, 9.3], [10.86, 0.0, 9.29], [-4.43, 8.67, 9.31], [0.13, 1.24, 9.28], [4.28, 8.91, 9.3], [0.0, 6.27, 9.37], [5.36, 6.28, 9.63], [2.75, 1.5, 9.62], [8.18, 1.63, 9.63], [4.31, 3.71, 9.25], [5.48, 1.89, 9.27], [6.48, 3.81, 9.29], [5.42, 3.14, 9.26], [1.39, 8.74, 9.82], [-2.85, 6.25, 9.83], [1.44, 3.83, 9.83], [1.74, 4.09, 11.01], [1.01, 8.87, 11.01], [-2.76, 5.86, 11.01], [1.28, 5.1, 11.57], [0.36, 7.96, 11.57], [-1.65, 5.76, 11.56], [7.06, 5.58, 11.65], [2.52, 3.33, 11.64], [6.73, 0.51, 11.64], [3.8, 0.62, 11.87], [8.44, 2.99, 11.88], [4.06, 5.81, 11.88], [9.59, 1.15, 11.9], [5.08, 7.73, 11.91], [1.64, 0.55, 11.9], [9.18, 2.18, 12.48], [4.39, 6.86, 12.48], [2.73, 0.37, 12.48], [4.02, 7.03, 13.66], [-2.67, 9.38, 13.66], [-1.35, 2.41, 13.66], [5.43, 3.14, 13.85], [6.5, 2.47, 13.85], [5.48, 4.4, 13.85], [4.32, 2.55, 13.85], [-0.0, 0.0, 14.0], [5.43, 0.0, 14.0], [-2.72, 4.71, 14.0], [2.72, 4.71, 14.0], [-1.07, 6.95, 14.15], [-0.05, 5.02, 14.15], [1.11, 6.86, 14.15], [0.0, 6.27, 14.15], [1.41, 2.38, 14.34], [8.1, 0.03, 14.34], [6.79, 7.0, 14.34], [-3.74, 7.25, 15.53], [1.03, 2.54, 15.53], [2.72, 9.03, 15.53], [-4.13, 8.31, 16.08], [0.3, 1.68, 16.08], [3.83, 8.83, 16.08], [1.65, 8.8, 16.16], [-3.02, 6.44, 16.16], [1.36, 3.58, 16.16], [-1.65, 3.75, 16.28], [3.02, 6.11, 16.28], [-1.36, 8.97, 16.28], [4.13, 4.23, 16.36], [5.13, 1.46, 16.36], [7.04, 3.72, 16.36], [3.74, 5.3, 16.91], [4.41, 0.59, 16.91], [8.15, 3.52, 16.91], [4.02, 0.76, 18.1], [8.2, 3.1, 18.1], [4.08, 5.55, 18.1], [0.0, 6.27, 18.29], [1.07, 5.6, 18.29], [0.05, 7.53, 18.29], [-1.11, 5.69, 18.29], [5.43, 3.14, 18.44], [0.0, 3.14, 18.44], [2.72, 7.84, 18.44], [-2.72, 7.84, 18.44], [9.8, 0.67, 18.58], [5.39, 8.15, 18.58], [1.11, 0.59, 18.58], [-0.0, 0.0, 18.59], [6.85, 5.51, 18.78], [2.67, 3.17, 18.78], [6.79, 0.72, 18.78], [7.12, 0.98, 19.97], [6.46, 5.68, 19.97], [2.72, 2.75, 19.97], [6.74, 2.04, 20.52], [5.73, 4.82, 20.52], [3.83, 2.56, 20.52], [1.65, 2.53, 20.6], [7.85, 0.17, 20.6], [6.8, 6.72, 20.6], [3.78, 6.88, 20.71], [-2.42, 9.25, 20.71], [-1.36, 2.69, 20.71], [-1.3, 7.37, 20.79], [-0.3, 4.6, 20.79], [1.6, 6.85, 20.79], [-1.69, 8.43, 21.35], [-1.03, 3.73, 21.35], [2.72, 6.66, 21.35], [-1.41, 3.9, 22.53], [2.76, 6.24, 22.53], [-1.35, 8.69, 22.53], [-0.0, 0.0, 22.73], [-4.37, 8.74, 22.73], [0.05, 1.26, 22.73], [4.32, 8.82, 22.73], [0.0, 6.27, 22.87], [5.43, 6.27, 22.87], [2.72, 1.57, 22.87], [8.15, 1.57, 22.87], [4.37, 3.81, 23.02], [5.39, 1.88, 23.02], [6.55, 3.72, 23.02], [5.43, 3.14, 23.02], [1.41, 8.65, 23.22], [-2.76, 6.31, 23.22], [1.35, 3.86, 23.22], [1.68, 4.09, 24.39], [1.06, 8.83, 24.4], [-2.74, 5.92, 24.4], [1.26, 5.11, 24.99], [0.39, 7.95, 24.99], [-1.64, 5.78, 24.99], [7.06, 5.67, 25.0], [2.44, 3.29, 24.99], [6.84, 0.46, 25.0], [3.84, 0.7, 25.26], [8.37, 2.95, 25.26], [4.14, 5.8, 25.25], [9.62, 1.18, 25.34], [5.07, 7.76, 25.34], [1.68, 0.52, 25.33], [9.15, 2.19, 25.89], [4.43, 6.85, 25.9], [2.79, 0.42, 25.89], [4.06, 6.96, 27.09], [2.86, 0.04, 27.08], [-1.42, 2.46, 27.08], [5.46, 3.14, 27.65], [6.58, 2.59, 27.66], [5.38, 4.39, 27.63], [4.42, 2.45, 27.63], [0.05, 0.02, 27.45], [5.54, 0.0, 27.22], [-2.73, 4.78, 27.21], [2.7, 4.66, 27.2], [-0.98, 7.04, 27.72], [-0.13, 5.04, 27.72], [1.17, 6.78, 27.71], [0.02, 6.29, 27.72], [1.42, 2.46, 27.56], [8.09, 0.0, 27.55], [-3.99, 7.01, 27.55], [-3.92, 7.0, 28.82], [1.42, 2.5, 28.83], [2.63, 9.37, 28.82], [-4.39, 7.95, 29.45], [0.87, 1.61, 29.48], [3.7, 9.34, 29.44], [1.52, 9.37, 29.39], [-3.39, 6.01, 29.39], [1.99, 3.47, 29.38], [4.2, 1.37, 42.95], [3.34, 0.21, 42.95], [4.23, 1.35, 39.43], [4.81, 0.03, 39.43], [4.16, 1.32, 35.94], [3.3, 0.17, 35.94], [4.07, 1.27, 32.41], [-0.79, 9.36, 32.41], [8.49, 0.87, 42.95], [2.2, 9.13, 42.95], [8.52, 0.86, 39.43], [3.66, 8.95, 39.43], [8.45, 0.83, 35.94], [2.16, 9.08, 35.94], [8.36, 0.77, 32.43], [3.5, 8.86, 32.43], [0.77, 9.29, 42.95], [-0.09, 8.13, 42.95], [0.8, 9.28, 39.43], [1.37, 7.96, 39.43], [0.73, 9.25, 35.94], [-0.12, 8.09, 35.95], [0.64, 9.19, 32.41], [1.21, 7.87, 32.41], [-1.52, 8.3, 42.95], [-2.38, 7.14, 42.95], [-1.48, 8.29, 39.43], [-0.91, 6.96, 39.43], [-1.55, 8.26, 35.94], [-2.42, 7.1, 35.94], [-1.64, 8.2, 32.41], [-1.07, 6.88, 32.41], [1.91, 0.37, 42.95], [-4.38, 8.63, 42.95], [1.95, 0.36, 39.43], [-2.91, 8.45, 39.43], [1.87, 0.33, 35.94], [-4.42, 8.58, 35.94], [1.79, 0.27, 32.42], [-3.08, 8.36, 32.42], [5.06, 8.8, 42.95], [4.2, 7.64, 42.95], [5.09, 8.78, 39.43], [5.66, 7.46, 39.43], [5.02, 8.75, 35.94], [4.15, 7.59, 35.95], [4.93, 8.69, 32.43], [5.51, 7.38, 32.43], [2.77, 7.8, 42.95], [1.91, 6.65, 42.95], [2.8, 7.79, 39.43], [3.38, 6.47, 39.43], [2.73, 7.76, 35.94], [1.88, 6.6, 35.94], [2.64, 7.71, 32.42], [3.22, 6.39, 32.41], [0.48, 6.81, 42.95], [-0.37, 5.66, 42.95], [0.52, 6.8, 39.43], [1.09, 5.48, 39.43], [0.45, 6.77, 35.95], [-0.42, 5.61, 35.94], [0.36, 6.71, 32.41], [0.93, 5.39, 32.41], [-1.8, 5.82, 42.95], [-2.66, 4.67, 42.95], [-1.77, 5.81, 39.43], [-1.2, 4.49, 39.43], [-1.84, 5.78, 35.94], [8.17, 4.62, 35.94], [-1.93, 5.72, 32.41], [-1.35, 4.4, 32.41], [6.78, 4.83, 42.95], [5.92, 3.68, 42.95], [6.81, 4.82, 39.43], [7.38, 3.5, 39.43], [6.74, 4.79, 35.94], [5.88, 3.64, 35.95], [6.65, 4.73, 32.42], [7.22, 3.41, 32.41], [-3.81, 7.31, 42.95], [6.2, 6.15, 42.95], [-3.77, 7.29, 39.43], [-3.2, 5.97, 39.43], [-3.84, 7.27, 35.94], [6.17, 6.11, 35.94], [-3.93, 7.2, 32.43], [-3.35, 5.88, 32.42], [4.77, 6.32, 42.95], [3.92, 5.16, 42.95], [4.81, 6.3, 39.43], [5.38, 4.98, 39.43], [4.74, 6.28, 35.95], [3.88, 5.12, 35.94], [4.65, 6.22, 32.41], [5.22, 4.9, 32.41], [2.49, 5.33, 42.95], [1.63, 4.17, 42.95], [2.52, 5.31, 39.43], [3.09, 3.99, 39.43], [2.45, 5.28, 35.94], [1.59, 4.13, 35.94], [2.36, 5.23, 32.4], [2.93, 3.91, 32.41], [0.2, 4.34, 42.95], [-0.66, 3.18, 42.95], [0.23, 4.32, 39.43], [0.8, 3.0, 39.43], [0.16, 4.29, 35.94], [-0.7, 3.14, 35.94], [0.08, 4.23, 32.4], [0.65, 2.91, 32.42], [8.78, 3.35, 42.95], [7.92, 2.19, 42.95], [8.81, 3.33, 39.43], [9.38, 2.01, 39.43], [8.73, 3.3, 35.94], [7.87, 2.15, 35.94], [8.65, 3.24, 32.41], [9.23, 1.92, 32.42], [6.49, 2.36, 42.95], [5.63, 1.2, 42.95], [6.52, 2.34, 39.43], [7.09, 1.02, 39.43], [6.44, 2.31, 35.94], [5.59, 1.16, 35.94], [6.36, 2.25, 32.42], [6.93, 0.93, 32.41], [4.49, 3.84, 42.95], [3.63, 2.69, 42.95], [4.52, 3.83, 39.43], [5.09, 2.51, 39.43], [4.45, 3.8, 35.95], [3.59, 2.64, 35.94], [4.36, 3.74, 32.41], [4.93, 2.42, 32.41], [2.2, 2.85, 42.95], [1.34, 1.7, 42.95], [2.23, 2.84, 39.43], [2.8, 1.52, 39.43], [2.16, 2.8, 35.94], [1.3, 1.65, 35.94], [2.08, 2.75, 32.42], [2.64, 1.43, 32.42], [-0.09, 1.86, 42.95], [9.92, 0.7, 42.95], [-0.06, 1.85, 39.43], [0.52, 0.53, 39.43], [-0.13, 1.81, 35.94], [9.88, 0.66, 35.94], [-0.21, 1.75, 32.42], [0.36, 0.43, 32.42]], "relaxed_positions_A": [[3.96, 6.55, 7.5], [3.21, 0.15, 7.49], [9.08, 2.73, 7.49], [-1.39, 7.55, 7.46], [-0.44, 4.44, 7.45], [1.8, 6.83, 7.45], [-1.68, 8.59, 8.05], [-1.19, 3.68, 8.05], [2.84, 6.57, 8.06], [-1.38, 3.85, 9.3], [2.78, 6.3, 9.3], [-1.42, 8.68, 9.3], [10.86, 0.0, 9.29], [-4.43, 8.67, 9.31], [0.13, 1.24, 9.28], [4.28, 8.91, 9.3], [0.0, 6.27, 9.37], [5.36, 6.28, 9.63], [2.75, 1.5, 9.62], [8.18, 1.63, 9.63], [4.31, 3.71, 9.25], [5.48, 1.89, 9.27], [6.48, 3.81, 9.29], [5.42, 3.14, 9.26], [1.39, 8.74, 9.82], [-2.85, 6.25, 9.83], [1.44, 3.83, 9.83], [1.74, 4.09, 11.01], [1.01, 8.87, 11.01], [-2.76, 5.86, 11.01], [1.28, 5.1, 11.57], [0.36, 7.96, 11.57], [-1.65, 5.76, 11.56], [7.06, 5.58, 11.65], [2.52, 3.33, 11.64], [6.73, 0.51, 11.64], [3.8, 0.62, 11.87], [8.44, 2.99, 11.88], [4.06, 5.81, 11.88], [9.59, 1.15, 11.9], [5.08, 7.73, 11.91], [1.64, 0.55, 11.9], [9.18, 2.18, 12.48], [4.39, 6.86, 12.48], [2.73, 0.37, 12.48], [4.02, 7.03, 13.66], [-2.67, 9.38, 13.66], [-1.35, 2.41, 13.66], [5.43, 3.14, 13.85], [6.5, 2.47, 13.85], [5.48, 4.4, 13.85], [4.32, 2.55, 13.85], [0.0, 0.0, 14.0], [5.43, 0.0, 14.0], [-2.72, 4.71, 14.0], [2.72, 4.71, 14.0], [-1.07, 6.95, 14.15], [-0.05, 5.02, 14.15], [1.11, 6.86, 14.15], [0.0, 6.27, 14.15], [1.41, 2.38, 14.34], [8.1, 0.03, 14.34], [6.79, 7.0, 14.34], [-3.74, 7.25, 15.53], [1.03, 2.54, 15.53], [2.72, 9.03, 15.53], [-4.13, 8.31, 16.08], [0.3, 1.68, 16.08], [3.83, 8.83, 16.08], [1.65, 8.8, 16.16], [-3.02, 6.44, 16.16], [1.36, 3.58, 16.16], [-1.65, 3.75, 16.28], [3.02, 6.11, 16.28], [-1.36, 8.97, 16.28], [4.13, 4.23, 16.36], [5.13, 1.46, 16.36], [7.04, 3.72, 16.36], [3.74, 5.3, 16.91], [4.41, 0.59, 16.91], [8.15, 3.52, 16.91], [4.02, 0.76, 18.1], [8.2, 3.1, 18.1], [4.08, 5.55, 18.1], [0.0, 6.27, 18.29], [1.07, 5.6, 18.29], [0.05, 7.53, 18.29], [-1.11, 5.69, 18.29], [5.43, 3.14, 18.44], [0.0, 3.14, 18.44], [2.72, 7.84, 18.44], [-2.72, 7.84, 18.44], [9.8, 0.67, 18.58], [5.39, 8.15, 18.58], [1.11, 0.59, 18.58], [0.0, 0.0, 18.59], [6.85, 5.51, 18.78], [2.67, 3.17, 18.78], [6.79, 0.72, 18.78], [7.12, 0.98, 19.97], [6.46, 5.68, 19.97], [2.72, 2.75, 19.97], [6.74, 2.04, 20.52], [5.73, 4.82, 20.52], [3.83, 2.56, 20.52], [1.65, 2.53, 20.6], [7.85, 0.17, 20.6], [6.8, 6.72, 20.6], [3.78, 6.88, 20.71], [-2.42, 9.25, 20.71], [-1.36, 2.69, 20.71], [-1.3, 7.37, 20.79], [-0.3, 4.6, 20.79], [1.6, 6.85, 20.79], [-1.69, 8.43, 21.35], [-1.03, 3.73, 21.35], [2.72, 6.66, 21.35], [-1.41, 3.9, 22.53], [2.76, 6.24, 22.53], [-1.35, 8.69, 22.53], [0.0, 0.0, 22.73], [-4.37, 8.74, 22.73], [0.05, 1.26, 22.73], [4.32, 8.82, 22.73], [0.0, 6.27, 22.87], [5.43, 6.27, 22.87], [2.72, 1.57, 22.87], [8.15, 1.57, 22.87], [4.37, 3.81, 23.02], [5.39, 1.88, 23.02], [6.55, 3.72, 23.02], [5.43, 3.14, 23.02], [1.41, 8.65, 23.22], [-2.76, 6.31, 23.22], [1.35, 3.86, 23.22], [1.7, 4.11, 24.39], [1.04, 8.83, 24.4], [-2.73, 5.9, 24.39], [1.29, 5.15, 24.96], [0.34, 7.96, 24.97], [-1.62, 5.74, 24.97], [7.08, 5.64, 25.0], [2.46, 3.32, 24.99], [6.8, 0.47, 24.99], [3.84, 0.72, 25.22], [8.35, 2.96, 25.22], [4.15, 5.79, 25.22], [9.59, 1.19, 25.26], [5.09, 7.73, 25.27], [1.68, 0.55, 25.26], [9.14, 2.19, 25.84], [4.44, 6.84, 25.84], [2.79, 0.44, 25.84], [4.07, 6.98, 27.03], [2.85, 0.05, 27.03], [-1.41, 2.45, 27.02], [5.45, 3.15, 27.59], [6.56, 2.56, 27.6], [5.42, 4.41, 27.58], [4.39, 2.5, 27.57], [0.04, 0.04, 27.41], [5.52, 0.0, 27.26], [-2.72, 4.78, 27.26], [2.7, 4.69, 27.24], [-1.02, 7.0, 27.65], [-0.07, 5.05, 27.65], [1.15, 6.84, 27.64], [0.02, 6.3, 27.65], [1.41, 2.46, 27.49], [8.1, 0.0, 27.48], [-3.99, 7.03, 27.48], [-3.93, 7.05, 28.76], [1.39, 2.49, 28.77], [2.66, 9.37, 28.76], [-4.4, 8.02, 29.37], [0.84, 1.59, 29.4], [3.74, 9.33, 29.36], [1.56, 9.37, 29.35], [-3.39, 6.08, 29.34], [1.95, 3.46, 29.34], [4.14, 1.36, 42.66], [3.29, 0.2, 42.66], [4.18, 1.35, 39.15], [4.75, 0.02, 39.14], [4.09, 1.26, 35.77], [3.23, 0.1, 35.77], [4.11, 1.26, 32.38], [-0.74, 9.35, 32.39], [8.43, 0.86, 42.66], [2.14, 9.12, 42.66], [8.46, 0.85, 39.15], [3.6, 8.94, 39.14], [8.38, 0.76, 35.78], [2.09, 9.02, 35.77], [8.4, 0.77, 32.4], [3.54, 8.86, 32.41], [0.71, 9.28, 42.66], [-0.15, 8.13, 42.66], [0.74, 9.27, 39.15], [1.32, 7.95, 39.14], [0.66, 9.18, 35.77], [-0.2, 8.03, 35.77], [0.68, 9.19, 32.39], [1.26, 7.87, 32.39], [-1.58, 8.29, 42.66], [-2.43, 7.14, 42.66], [-1.54, 8.28, 39.15], [-0.97, 6.96, 39.14], [-1.63, 8.19, 35.77], [-2.49, 7.04, 35.77], [-1.61, 8.2, 32.39], [-1.03, 6.88, 32.39], [1.86, 0.37, 42.66], [-4.44, 8.62, 42.66], [1.89, 0.35, 39.15], [-2.97, 8.44, 39.14], [1.81, 0.27, 35.78], [-4.49, 8.52, 35.78], [1.82, 0.27, 32.4], [-3.04, 8.36, 32.4], [5.0, 8.79, 42.66], [4.14, 7.63, 42.66], [5.03, 8.78, 39.15], [5.61, 7.45, 39.14], [4.95, 8.69, 35.78], [4.09, 7.53, 35.77], [4.97, 8.69, 32.41], [5.55, 7.37, 32.41], [2.71, 7.8, 42.66], [1.86, 6.64, 42.66], [2.75, 7.78, 39.15], [3.32, 6.46, 39.14], [2.66, 7.7, 35.77], [1.8, 6.54, 35.77], [2.68, 7.7, 32.39], [3.26, 6.38, 32.39], [0.43, 6.81, 42.66], [-0.43, 5.65, 42.66], [0.46, 6.79, 39.15], [1.03, 5.47, 39.14], [0.38, 6.7, 35.77], [-0.48, 5.55, 35.77], [0.39, 6.71, 32.38], [0.97, 5.39, 32.38], [-1.86, 5.82, 42.66], [-2.72, 4.66, 42.66], [-1.83, 5.8, 39.15], [-1.26, 4.48, 39.14], [-1.91, 5.71, 35.78], [8.1, 4.56, 35.78], [-1.89, 5.72, 32.39], [-1.32, 4.4, 32.39], [6.72, 4.83, 42.66], [5.86, 3.67, 42.66], [6.75, 4.81, 39.15], [7.32, 3.49, 39.14], [6.67, 4.72, 35.77], [5.81, 3.57, 35.77], [6.69, 4.73, 32.4], [7.26, 3.41, 32.39], [-3.86, 7.3, 42.66], [6.14, 6.15, 42.66], [-3.83, 7.29, 39.15], [-3.26, 5.97, 39.14], [-3.91, 7.2, 35.78], [6.09, 6.05, 35.78], [-3.89, 7.21, 32.41], [-3.32, 5.89, 32.41], [4.71, 6.31, 42.66], [3.86, 5.16, 42.66], [4.75, 6.3, 39.15], [5.32, 4.98, 39.14], [4.67, 6.21, 35.77], [3.8, 5.06, 35.77], [4.69, 6.22, 32.39], [5.26, 4.9, 32.39], [2.43, 5.32, 42.66], [1.57, 4.17, 42.66], [2.46, 5.31, 39.15], [3.03, 3.99, 39.14], [2.38, 5.22, 35.77], [1.52, 4.06, 35.77], [2.4, 5.23, 32.38], [2.97, 3.9, 32.39], [0.14, 4.33, 42.66], [-0.72, 3.18, 42.66], [0.17, 4.32, 39.15], [0.74, 3.0, 39.14], [0.09, 4.23, 35.77], [-0.77, 3.07, 35.77], [0.11, 4.23, 32.38], [0.68, 2.91, 32.4], [8.72, 3.34, 42.66], [7.86, 2.19, 42.66], [8.75, 3.33, 39.15], [9.32, 2.01, 39.14], [8.67, 3.24, 35.77], [7.81, 2.08, 35.77], [8.69, 3.25, 32.39], [9.26, 1.92, 32.4], [6.43, 2.35, 42.66], [5.57, 1.19, 42.66], [6.46, 2.34, 39.15], [7.04, 1.02, 39.14], [6.38, 2.25, 35.77], [5.52, 1.09, 35.78], [6.4, 2.25, 32.39], [6.98, 0.93, 32.4], [4.43, 3.84, 42.66], [3.57, 2.68, 42.66], [4.46, 3.82, 39.15], [5.03, 2.5, 39.14], [4.38, 3.73, 35.77], [3.52, 2.58, 35.77], [4.4, 3.74, 32.38], [4.97, 2.42, 32.38], [2.14, 2.85, 42.66], [1.28, 1.69, 42.66], [2.17, 2.83, 39.15], [2.75, 1.51, 39.14], [2.09, 2.74, 35.77], [1.23, 1.59, 35.78], [2.11, 2.75, 32.39], [2.68, 1.43, 32.39], [-0.15, 1.86, 42.66], [9.86, 0.7, 42.66], [-0.11, 1.84, 39.15], [0.46, 0.52, 39.14], [-0.2, 1.75, 35.78], [9.81, 0.6, 35.78], [-0.18, 1.76, 32.4], [0.4, 0.44, 32.4]], "largest_force_eV_per_A": 0.213}, "notes_on_the_results": {"warnings": ["C has few states at its Fermi level, which its faces, strain or doping can therefore move, and it's calculated without spin–orbit coupling. On this k-mesh its slab shows a gap of 0.27 eV, within which that level is unsure, and the standard errors allow half of it."]}, "run_times": ["structure search with the learned potential PET-MAD and D3 (332 atoms): 3,463 s on 16 vCPUs (AMD EPYC).", "r²SCAN+rVV10 potentials and edges of a bulk crystal in our DFT code (36 atoms): 6 s on 16 vCPUs (AMD EPYC).", "HSE06 band edges of a bulk crystal in our DFT code (36 atoms): 16 s on 60 vCPUs (AMD EPYC).", "r²SCAN+rVV10 relaxation of a slab in our DFT code, 3 runs (152 to 332 atoms): 206 to 1,426 s each on 16 vCPUs (AMD EPYC).", "r²SCAN+rVV10 single point of a slab in our DFT code (332 atoms): 306 s on 60 vCPUs (AMD EPYC).", "r²SCAN+rVV10 single point of a slab in our DFT code, 2 runs (152 to 180 atoms): 70 to 441 s each on 16 vCPUs (AMD EPYC, Intel Xeon)."]}